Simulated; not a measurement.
{"property": "segregation of a dopant, solute or vacancy to a planar fault", "host": "InP", "host_structure": "zinc-blende", "fault": "antiphase boundary on (1 1 0)", "guest": "Cd on a site of In, at a charge of −1", "series": ["Guests on sites of In at the antiphase boundary on (1 1 0) in zinc-blende InP"], "definition": "A segregation energy is that of the cell with the guest at a site, less that with it at the reference, 7.3 Å from the fault's middle. A negative one means that the fault binds the guest. The two elements change places across the boundary, so that as built like atoms bond, as many of each. As the clean fault relaxed, its two sides moved 0.7 Å sideways from the ideal structure's. The cell has a uniform background of opposite charge, and no free carriers. The record is for this charge alone, which needn't be the stable one.", "method": "r²SCAN, with plane waves and PAW, in a fixed periodic cell of 192 sites, in which the faults lie 17 Å apart and the guest 11.8 Å from its images. The learned potential PET-MAD, which knows no charge, relaxed 16 starts, with the guest or its neighbours pushed off each site. r²SCAN relaxed every atom, from each ideal site, shaken and without symmetry. The plane waves faded out smoothly about a cutoff of 390 eV, with Gaussian smearing of 0.01 eV, and energies are taken to zero width. The k-mesh was 2×2×1, shifted off Γ. The DFT code's search for lower electronic states ran on each final structure, and included magnetic ones. HSE06 and PBEsol repeated the main sites as single points on r²SCAN's structures, at 300 and 300 eV. The structures were scaled by 0.995 for PBEsol, which brings the pure host to that functional's own volume. There is no spin–orbit coupling, and no vibration or temperature. Neighbours are listed out to 3.12 Å, or to 1.22 times the nearest one's distance if that is more.", "known_errors": "No segregation energy has been checked against a measurement. Wider or longer cells moved ten guests' energies by 0.003 eV (3%) on average, and at most by 0.019. A search with about three times the starts, and harder shakes, changed one of 32 cases drawn at random by over 0.01 eV: an interstitial H, by 0.08. None of those guests had a lone pair.", "doubts": ["Some of these results are doubtful; see the notes after them."], "segregation_energy_on_the_site_nearest_the_fault's_middle_eV": {"r2SCAN": 0.155, "HSE06": 0.173, "PBEsol": 0.114}, "agreement": "The methods agree on the sign. They span 0.059, or 40% of their mean size.", "lowest_site_near_the_fault": {"height_ang": -3.08, "segregation_energy_eV": {"r2SCAN": -0.075, "HSE06": -0.078, "PBEsol": -0.07}}, "sites": [{"height_ang": -1.02, "segregation_energy_eV": {"r2SCAN": 0.155, "HSE06": 0.173, "PBEsol": 0.114}, "r2SCAN": {"without_the_guest": {"neighbours_ang": "1 P at 2.552, 2 P at 2.594, 1 In at 2.752", "bader_charge_e": 0.67}, "neighbours_ang": "1 P at 2.543, 2 P at 2.568, 1 In at 2.701", "move_off_the_site_ang": 0.09, "bader_charge_e": 0.42, "gap_on_a_mesh_that_misses_the_band_edges_eV": 1.24}}, {"height_ang": -3.08, "segregation_energy_eV": {"r2SCAN": -0.075, "HSE06": -0.078, "PBEsol": -0.07}, "r2SCAN": {"without_the_guest": {"neighbours_ang": "2 P at 2.554, 1 P at 2.573, 1 P at 2.616", "bader_charge_e": 0.97}, "neighbours_ang": "2 P at 2.555, 1 P at 2.581, 1 P at 2.607", "move_off_the_site_ang": 0.02, "bader_charge_e": 0.64, "gap_on_a_mesh_that_misses_the_band_edges_eV": 1.36}}, {"height_ang": -5.27, "segregation_energy_eV": {"r2SCAN": 0.034}, "r2SCAN": {"without_the_guest": {"neighbours_ang": "1 P at 2.545, 1 P at 2.551, 2 P at 2.558", "bader_charge_e": 0.97}, "neighbours_ang": "1 P at 2.548, 3 P at 2.554", "move_off_the_site_ang": 0.02, "bader_charge_e": 0.63, "gap_on_a_mesh_that_misses_the_band_edges_eV": 1.43}}, {"height_ang": -7.27, "role": "the reference", "stands_at_eV": 0.0, "r2SCAN": {"without_the_guest": {"neighbours_ang": "3 P at 2.559, 1 P at 2.564", "bader_charge_e": 0.97}, "neighbours_ang": "2 P at 2.558, 2 P at 2.566", "move_off_the_site_ang": 0.02, "bader_charge_e": 0.64, "gap_on_a_mesh_that_misses_the_band_edges_eV": 1.5}}], "clean_fault_r2SCAN": {"energy_mJ_per_m2": 469, "expansion_along_the_normal_ang": 0.007, "volume_for_each_site_ang3": 25.77}, "perfect_crystal_r2SCAN": {"space_group": "F-43m (216)", "unstrained_cell_to_which_the_indices_refer": {"a_ang": 5.907, "b_ang": 5.907, "c_ang": 5.907, "alpha": 90.0, "beta": 90.0, "gamma": 90.0}, "bulk_modulus_at_fixed_shape_and_sites_GPa": 68, "unstrained_gap_eV": 1.03}, "structures_r2SCAN": {"about": "The atoms are those nearest the guest, in Å from it, with z along the fault's normal.", "cell_ang": [[0.0, 11.814, 0.0], [-12.53, 0.0, 0.0], [0.0, 0.0, 33.429]], "at_a_height_of_-1.02_ang": ["Cd 0.000 0.000 0.000", "P -0.001 -1.395 -2.126", "P 2.091 1.487 0.095", "P -2.092 1.487 0.095", "In 0.000 -1.848 1.970", "P 2.103 2.476 2.074", "P -2.104 2.476 2.074", "In 2.065 -2.844 -1.999", "In -2.067 -2.844 -1.999", "In 4.157 -0.036 0.067", "In -4.158 -0.036 0.066", "In -0.001 0.061 -4.180", "In 2.099 3.052 -1.966", "In -2.100 3.051 -1.965", "P 0.000 -0.607 4.246", "In 0.000 3.987 2.091", "P 2.077 -3.450 2.077", "P -2.077 -3.450 2.077", "In 2.069 0.877 4.137", "In -2.070 0.877 4.136"], "at_the_reference": ["Cd 0.000 0.000 0.000", "P -2.082 1.482 -0.096", "P 2.082 1.482 -0.096", "P 0.000 -1.480 2.095", "P 0.000 -1.476 -2.101", "In -2.065 -2.936 1.991", "In 2.065 -2.936 1.990", "In -2.097 2.958 1.949", "In 2.097 2.958 1.949", "In 0.000 0.008 4.148", "In 4.154 0.037 -0.020", "In -4.153 0.036 -0.020", "In 0.000 -0.015 -4.156", "In -2.061 -2.939 -2.192", "In 2.061 -2.939 -2.192", "In -2.098 2.955 -2.153", "In 2.098 2.955 -2.153"]}, "notes_on_the_results": {"doubts": ["The two farthest sites differ by 0.034 eV, or 22% of the largest energy near the fault, so the reference is that uncertain."]}, "run_times": ["r²SCAN relaxation of the perfect crystal, in the DFT code (2 atoms): 7 s on 8 vCPUs (AMD EPYC).", "a search of a boundary's structures on the learned potential PET-MAD (32 atoms): 33 s on 16 vCPUs (Intel Xeon).", "r²SCAN relaxation of a fault, with single points of it and of the perfect crystal, in the DFT code (32 atoms): 157 s on 16 vCPUs (AMD EPYC).", "a search of a guest's sites and forms on the learned potential PET-MAD (192 atoms): 103 s on 16 vCPUs (AMD EPYC).", "r²SCAN runs of the wide cell without a guest, in the DFT code, 2 runs (192 atoms): 19 to 101 s each on 16 vCPUs (AMD EPYC).", "r²SCAN relaxation and single point of a guest at one site, in the DFT code, 4 runs (192 atoms): 345 to 481 s each on 16 vCPUs (AMD EPYC).", "HSE06 single points on r²SCAN's structures, in the DFT code (192 atoms): 53 s on one H100.", "PBEsol search for the perfect crystal's volume, in the DFT code (2 atoms): 4 s on 8 vCPUs (AMD EPYC).", "PBEsol single points on r²SCAN's structures, in the DFT code, 3 runs (192 atoms): 145 to 207 s each on 16 vCPUs (AMD EPYC)."]}